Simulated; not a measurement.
{"material": "Imm2 Cu₂GeTe₃(010) on R-3 MnTiO₃(10-14)", "family": "metals on semiconductors and insulators", "design": {"substrate": "MnTiO3", "film": "Cu2GeTe3", "fit": 1}, "method": "One abrupt interface between two stoichiometric slabs in vacuum, at 0 K, with the film strained to the substrate. Indices are on the axes of each space group's standard setting. Each crystal was relaxed beforehand in r²SCAN+rVV10 in VASP. The learned potential PET-MAD ranked its faces and endings, and with D3 chose the arrangement, and but for magnetic metals and some other magnets set the film's thinning and inner displacements and each slab's far face, which DFT holds as they are. r²SCAN+rVV10 in our DFT code (PAW, 480 eV, dipole correction) relaxed up to 6 Å on each side of the interface, and the same atoms of each slab alone, for up to three pairs of endings. The values are those of the pair with the highest work of separation less the cost of its two cuts, which is the potential's less what the bare slabs gain in DFT. Band edges are those of the unstrained bulk crystals in HSE06, plus any spin–orbit shift from r²SCAN in VASP, lined up by the atoms' potentials in each slab's middle, and followed to the interface along any field there.", "check_against_measurements": {"summary": "The barriers were compared with published measurements on 249 pairs, whatever face was measured and with a pair's two barriers related by its measured gap, and were 0.45 eV off for electrons and 0.53 for holes (root mean square), with the largest misses on wide gaps. Their differences between two substrates under one metal beat predicting none, though for electrons only narrowly without the gaps of over 5 eV, but those between two metals on one substrate didn't: they were 0.44 eV off against 0.38, though 70% of those measured at 0.2 eV or more had the right sign. The works were compared with those of 62 pairs, mostly from liquid drops on ceramics or glass and then raised by 28% (the median by which the solid metals' calculated surface energies exceed their liquids' measured surface tensions), and were 0.76 J/m² too high on average, most of all on nitrides, SiC and diamond, and their differences were worse than predicting none (1.04 against 0.54 J/m²). The dipole is unchecked. Where two metals' barriers were calculated to differ by 0.65 eV or more, the measured difference was typically a third of that, so a ranking of metals is the calculation's, and may not hold in real contacts. The 25 electron barriers that were calculated at 0.6 eV or less, with 1.5 eV or more for holes, were 0.5 eV too low on average. About a fifth of the library was added after this comparison: most of its magnets, ordered alloys and semimetals, every crystal of over 24 atoms, and those with Pr, Nd or a noble gas. Eleven electron barriers with those metals, seven of them Cr's, were then 0.77 eV off, or 0.43 without Cr on BN, which was 2.2 eV too low. Three more were stopped unfinished.", "properties": {"electron barrier": {"bar": "missed, with an error in a change of substrate of 0.63 eV, against a bar of 0.40 and 1.31 for predicting no change", "least_change_taken_as_resolved": "0.65 eV"}, "hole barrier": {"bar": "missed, with an error in a change of substrate of 0.80 eV, against a bar of 0.40 and 1.71 for predicting no change", "least_change_taken_as_resolved": "0.8 eV"}}, "failed": {"a barrier's change between two metals on one substrate": "an error of 0.44 eV, against a bar of 0.40 and 0.38 for predicting no change", "work of separation": "an error in a change of 1.04 J/m², against a bar of 0.45 and 0.54 for predicting no change"}}, "known_limit": "Against measurements of liquid metals on crystals with a gap, this method's works of separation did worse than predicting no change. They are those of ideal, clean faces, and can be many times the measured ones, above all on diamond, SiC and nitrides. Our DFT code often warns that a k-mesh, which is shifted off Γ, lacks the crystal's symmetry. For 107 bulk crystals with that warning, the HSE06 gaps were within 0.1 eV of VASP's. Its effect on the slabs is untested.", "warnings": ["HSE06 can miss a magnet's gap by over 1 eV. It makes those of iron(III)'s and chromium(III)'s oxides too wide, and those of manganese(II)'s compounds too narrow.", "Nothing tests how far the two crystals would react in time, or whether this interface could be grown. Other faces, endings or oxygen contents can give very different values."], "caution": "Some of these results are doubtful; see the notes after them.", "substrate": {"formula": "MnTiO3", "space_group": "R-3", "lattice_lengths_A": [5.113, 5.113, 14.144], "face": "(10-14)", "cells_in_the_ending": 1, "outer_planes_before_relaxing": "O, O₂ at 0.7 Å, MnTi at 1.0 Å, MnTi at 1.5 Å (the cut goes through a plane of O₂, and leaves it partly filled, with O)", "on_the_relaxed_bare_face": "each element's outermost atom lies at a depth of 0.0 Å for O, 0.9 Å for Ti and 1.0 Å for Mn", "space_group_note": "The group is that without the spins. The cell was relaxed in a magnetic order of lower symmetry.", "hse06_gap_eV": 3.36, "r2scan_rvv10_gap_without_spin_orbit_coupling_eV": 1.86, "spin_orbit_coupling_included": false, "bare_ionisation_energy_eV": 6.51, "bare_electron_affinity_eV": 3.15}, "film": {"formula": "Cu2GeTe3", "space_group": "Imm2", "lattice_lengths_A": [4.28, 12.592, 5.886], "face": "(010)", "cells_in_the_ending": 1, "outer_planes_before_relaxing": "CuTe, GeTe at 2.2 Å", "on_the_relaxed_bare_face": "each element's outermost atom lies at a depth of 0.0 Å for Te, 0.7 Å for Cu and 2.2 Å for Ge", "note": "The lattice lengths are the unstrained crystal's, and the bare levels the strained film's.", "bare_work_function_eV": 4.65}, "fit": "3 cells of Cu₂GeTe₃(010) on 2 of MnTiO₃(10-14), with [10-1] along [20-2-1], in 77.3 Å² and 176 atoms; the film is strained by +4.2% and −1.8% in the plane and −1.0% along its normal", "values": {"electron_barrier_eV": 1.46, "hole_barrier_eV": 1.9, "work_of_separation_J_per_m2": 0.45, "shortest_distance_across_A": 1.99, "interface_dipole_eV": 0.04}, "standard_errors": {}, "definitions": {"electron_barrier_eV": "The substrate's conduction edge less the Fermi level.", "hole_barrier_eV": "The Fermi level less the substrate's valence edge.", "work_of_separation_J_per_m2": "The energy to part the interface into two relaxed slabs, with the film still strained.", "shortest_distance_across_A": "The shortest distance between an atom of the substrate and one of the film.", "interface_dipole_eV": "How far joining raises the film's levels against the substrate's, from where a common vacuum level puts them."}, "search": ["the learned potential PET-MAD, with D3's dispersion, relaxed 32 placings, and has a work of separation of 0.45 J/m² for this one", "MnTiO₃ ends, before relaxing and in one cell of its face, in O, O₂ at 0.7 Å, MnTi at 1.0 Å, MnTi at 1.5 Å (the cut goes through a plane of O₂, and leaves it partly filled, with O)", "Cu₂GeTe₃ ends, before relaxing and in one cell of its face, in CuTe, GeTe at 2.2 Å", "the potential has no spin, and was given Mg in place of Mn"], "other_endings": [], "bonding": "shortest distance across 1.99 Å (Cu–O, the film's atom first); contacts within 1.17 times their covalent radii and 0.7 Å of both atoms' shortest: Cu–O 2.6 per nm² at 1.99–2.03 Å, Te–Mn 2.6 per nm² at 2.96–2.98 Å, Te–Ti 1.3 per nm² at 3.01 Å", "magnetism": ["bulk MnTiO₃ is antiferromagnetic, with 4.4 µB on Mn, which came lowest from 8 collinear starts in VASP's r²SCAN before it was relaxed, though another nearly ties with it; longer and non-collinear orders weren't tried, and the real crystal's may differ", "in our DFT code's spheres, which differ from VASP's, its magnetic atoms nearest the interface have 3.9 to 4.0 µB on Mn, against 4.0 µB on Mn at the bare face; inside the slab they have 4.0 µB on Mn", "MnTiO₃'s cells are counted as magnetic ones, and its slab's moments needn't cancel", "with spins started as in the bulk, the joined cell has 0.0 µB, and its parts 0.0"], "moments_of_the_structures_atoms_bohr_magnetons": [0.01, -0.01, 0.01, -0.01, 3.87, -3.9, -0.0, -0.0, 0.02, -0.0, 0.02, 0.0, -0.02, 0.02, 3.94, -3.93, -0.02, -0.0, -0.0, -0.01, 0.0, -0.0, 0.0, 0.02, 4.02, -3.98, -0.02, -0.0, 0.0, -0.0, 0.0, -0.0, 0.0, 0.01, 4.03, -4.04, -0.01, -0.0, 0.0, -0.0, 0.0, -0.0, 0.0, 0.02, 4.04, -4.03, -0.01, -0.0, 0.0, -0.01, 0.0, -0.0, 0.01, 0.01, 4.0, -4.0, -0.01, 0.02, 0.0, -0.01, 0.0, -0.02, 0.01, 0.0, 3.97, -3.99, 0.0, -0.02, 0.01, -0.0, 0.01, -0.01, 0.01, -0.01, 3.87, -3.9, -0.0, -0.0, 0.02, -0.0, 0.02, 0.0, -0.02, 0.02, 3.94, -3.93, -0.02, -0.0, -0.0, -0.01, 0.0, -0.0, 0.0, 0.02, 4.02, -3.98, -0.02, -0.0, 0.0, -0.0, 0.0, -0.0, 0.0, 0.01, 4.03, -4.04, -0.01, -0.0, 0.0, -0.0, 0.0, -0.0, 0.0, 0.02, 4.03, -4.04, -0.01, -0.0, 0.0, -0.0, 0.0, -0.0, 0.0, 0.01, 4.0, -4.0, -0.01, 0.01, 0.0, -0.02, 0.0, -0.02, 0.01, -0.0, 3.99, -3.89, 0.0, -0.01, 0.02, -0.0, 0.0, 0.0, 0.0, -0.0, 0.0, -0.0, 0.0, 0.0, 0.0, -0.0, -0.0, -0.0, 0.0, 0.0, -0.0, -0.0, -0.0, 0.0, -0.0, 0.0, -0.0, -0.0, -0.01, -0.0, 0.0, 0.0, 0.0, 0.0, 0.0, 0.0, 0.01, 0.0, 0.01, 0.0, -0.0, 0.0], "structure": {"cell_A": [[0.0, 7.555, 0.0], [-10.226, 0.0, 0.0], [0.0, 0.0, 44.8]], "symbols": "O O O Ti Mn Mn Ti O O O O O O Ti Mn Mn Ti O O O O O O Ti Mn Mn Ti O O O O O O Ti Mn Mn Ti O O O O O O Ti Mn Mn Ti O O O O O O Ti Mn Mn Ti O O O O O O Ti Mn Mn Ti O O O O O O Ti Mn Mn Ti O O O O O O Ti Mn Mn Ti O O O O O O Ti Mn Mn Ti O O O O O O Ti Mn Mn Ti O O O O O O Ti Mn Mn Ti O O O O O O Ti Mn Mn Ti O O O O O O Ti Mn Mn Ti O O O Te Cu Ge Te Cu Te Te Cu Ge Te Cu Te Te Cu Ge Te Cu Te Te Cu Ge Te Cu Te Te Cu Ge Te Cu Te Te Cu Ge Te Cu Te", "substrate_atoms": 140, "positions_from_the_learned_potential_A": [[-3.58, 0.28, 6.95], [-4.46, 5.16, 7.64], [-0.82, 1.34, 7.6], [-10.04, 6.93, 7.92], [-10.12, 3.09, 8.07], [-2.64, 4.79, 8.49], [-2.46, 0.87, 8.23], [-1.66, 6.57, 8.53], [-3.15, 2.7, 8.6], [-4.08, 7.47, 9.44], [-1.01, 3.84, 9.55], [-1.84, 1.13, 10.3], [-3.41, 4.78, 10.36], [-2.54, 2.81, 10.59], [-2.53, 6.68, 10.61], [-10.21, 0.62, 11.03], [-10.22, 4.41, 11.04], [-4.24, 2.48, 11.31], [-0.7, 6.12, 11.33], [-1.54, 3.41, 12.07], [-3.56, 7.3, 12.25], [-4.43, 4.62, 12.95], [-0.88, 0.66, 12.99], [-0.0, 6.35, 13.26], [-0.0, 2.52, 13.32], [-2.56, 4.11, 13.69], [-2.56, 0.29, 13.75], [-1.68, 5.97, 14.02], [-3.24, 2.02, 14.07], [-4.11, 6.89, 14.76], [-1.0, 3.2, 15.01], [-1.88, 0.52, 15.71], [-3.43, 4.12, 15.75], [-2.56, 2.25, 16.02], [-2.56, 5.98, 16.08], [-0.0, 0.02, 16.46], [-0.0, 3.75, 16.51], [-4.24, 1.88, 16.79], [-0.68, 5.48, 16.83], [-1.56, 2.8, 17.52], [-3.56, 6.66, 17.78], [-4.43, 3.98, 18.47], [-0.88, 0.03, 18.51], [-0.0, 5.71, 18.79], [-0.0, 1.89, 18.85], [-2.56, 3.48, 19.22], [-2.56, 7.21, 19.28], [-1.68, 5.34, 19.55], [-3.24, 1.38, 19.59], [-4.1, 6.25, 20.28], [-1.01, 2.58, 20.48], [-1.85, 7.45, 21.21], [-3.42, 3.52, 21.22], [-2.55, 1.59, 21.52], [-2.55, 5.37, 21.48], [-0.0, 6.91, 21.92], [-0.01, 3.18, 21.94], [-4.25, 1.2, 22.2], [-0.7, 4.88, 22.23], [-1.58, 2.18, 23.04], [-3.57, 6.07, 23.07], [-4.49, 3.29, 23.93], [-0.9, 7.01, 23.97], [-0.1, 5.14, 24.23], [-10.19, 1.26, 24.11], [-2.65, 2.95, 24.59], [-2.73, 6.54, 24.59], [-1.75, 4.74, 24.89], [-3.28, 0.79, 25.04], [-4.13, 5.73, 25.54], [-8.7, 0.28, 6.95], [-9.57, 5.16, 7.64], [-5.93, 1.34, 7.6], [-4.93, 6.93, 7.92], [-5.01, 3.09, 8.07], [-7.76, 4.79, 8.49], [-7.57, 0.87, 8.23], [-6.78, 6.57, 8.53], [-8.26, 2.7, 8.6], [-9.19, 7.47, 9.44], [-6.12, 3.84, 9.55], [-6.95, 1.13, 10.3], [-8.52, 4.78, 10.36], [-7.65, 2.81, 10.59], [-7.65, 6.68, 10.61], [-5.1, 0.62, 11.03], [-5.1, 4.41, 11.04], [-9.35, 2.48, 11.31], [-5.81, 6.12, 11.33], [-6.65, 3.41, 12.07], [-8.67, 7.3, 12.25], [-9.55, 4.62, 12.95], [-5.99, 0.66, 12.99], [-5.11, 6.35, 13.26], [-5.11, 2.52, 13.32], [-7.67, 4.11, 13.69], [-7.67, 0.29, 13.75], [-6.79, 5.97, 14.02], [-8.35, 2.02, 14.07], [-9.23, 6.89, 14.76], [-6.11, 3.2, 15.01], [-6.99, 0.52, 15.71], [-8.55, 4.12, 15.75], [-7.67, 2.25, 16.02], [-7.67, 5.98, 16.08], [-5.11, 0.02, 16.46], [-5.11, 3.75, 16.51], [-9.35, 1.88, 16.79], [-5.79, 5.48, 16.83], [-6.67, 2.8, 17.52], [-8.67, 6.66, 17.78], [-9.55, 3.98, 18.47], [-5.99, 0.03, 18.51], [-5.11, 5.71, 18.79], [-5.11, 1.89, 18.85], [-7.67, 3.48, 19.22], [-7.67, 7.21, 19.28], [-6.79, 5.34, 19.55], [-8.35, 1.38, 19.59], [-9.22, 6.26, 20.28], [-6.13, 2.58, 20.47], [-6.97, 7.44, 21.22], [-8.54, 3.53, 21.24], [-7.67, 1.59, 21.5], [-7.68, 5.38, 21.5], [-5.12, 6.88, 21.9], [-5.11, 3.17, 21.93], [-9.38, 1.24, 22.21], [-5.82, 4.86, 22.24], [-6.64, 2.15, 22.98], [-8.69, 6.09, 23.1], [-9.64, 3.33, 23.94], [-6.0, 6.97, 23.95], [-5.23, 5.08, 24.25], [-5.03, 1.21, 24.05], [-7.78, 2.88, 24.44], [-7.8, 6.7, 24.59], [-6.85, 4.59, 24.88], [-8.28, 0.87, 24.82], [-9.25, 5.73, 25.57], [-7.1, 2.34, 37.85], [-6.08, 0.17, 37.13], [-6.39, 3.43, 35.63], [-7.13, 6.06, 35.6], [-6.31, 7.38, 33.55], [-7.18, 2.23, 33.46], [-7.19, 6.03, 31.6], [-6.32, 3.62, 31.47], [-6.27, 7.33, 29.56], [-7.21, 2.31, 29.44], [-6.11, 3.89, 27.88], [-3.78, 3.24, 27.42], [-3.69, 7.38, 37.85], [-2.67, 5.21, 37.13], [-2.99, 0.91, 35.63], [-3.73, 3.54, 35.6], [-2.9, 4.86, 33.55], [-3.77, 7.26, 33.46], [-3.77, 3.48, 31.57], [-2.92, 1.05, 31.42], [-2.97, 4.69, 29.41], [-3.62, 7.36, 29.25], [-2.94, 0.84, 27.05], [-0.4, 1.0, 27.19], [-0.28, 4.86, 37.85], [-9.48, 2.69, 37.13], [-9.8, 5.95, 35.63], [-0.32, 1.02, 35.6], [-9.72, 2.34, 33.55], [-0.36, 4.75, 33.46], [-0.38, 0.97, 31.55], [-9.74, 6.11, 31.44], [-9.89, 2.21, 29.37], [-0.3, 4.85, 29.32], [-9.63, 6.24, 27.46], [-7.08, 6.12, 27.5]], "relaxed_positions_A": [[-3.58, 0.28, 6.95], [-4.46, 5.16, 7.64], [-0.82, 1.34, 7.6], [-10.04, 6.93, 7.92], [-10.12, 3.09, 8.07], [-2.64, 4.79, 8.49], [-2.46, 0.87, 8.23], [-1.66, 6.57, 8.53], [-3.15, 2.7, 8.6], [-4.08, 7.47, 9.44], [-1.01, 3.84, 9.55], [-1.84, 1.13, 10.3], [-3.41, 4.78, 10.36], [-2.54, 2.81, 10.59], [-2.53, 6.68, 10.61], [-10.21, 0.62, 11.03], [-10.22, 4.41, 11.04], [-4.24, 2.48, 11.31], [-0.7, 6.12, 11.33], [-1.54, 3.41, 12.07], [-3.56, 7.3, 12.25], [-4.43, 4.62, 12.95], [-0.88, 0.66, 12.99], [0.0, 6.35, 13.26], [0.0, 2.52, 13.32], [-2.56, 4.11, 13.69], [-2.56, 0.29, 13.75], [-1.68, 5.97, 14.02], [-3.24, 2.02, 14.07], [-4.11, 6.89, 14.76], [-1.0, 3.2, 15.01], [-1.88, 0.52, 15.71], [-3.43, 4.12, 15.75], [-2.56, 2.25, 16.02], [-2.56, 5.98, 16.08], [0.0, 0.02, 16.46], [0.0, 3.75, 16.51], [-4.24, 1.88, 16.79], [-0.68, 5.48, 16.83], [-1.56, 2.8, 17.52], [-3.56, 6.66, 17.78], [-4.43, 3.98, 18.47], [-0.88, 0.03, 18.51], [0.0, 5.71, 18.79], [0.0, 1.89, 18.85], [-2.56, 3.48, 19.22], [-2.56, 7.21, 19.28], [-1.68, 5.34, 19.55], [-3.24, 1.38, 19.59], [-4.11, 6.25, 20.27], [-1.0, 2.57, 20.55], [-1.87, 7.46, 21.22], [-3.43, 3.48, 21.26], [-2.55, 1.62, 21.55], [-2.54, 5.33, 21.56], [-0.02, 6.95, 21.95], [-0.0, 3.14, 22.04], [-4.24, 1.22, 22.26], [-0.68, 4.86, 22.31], [-1.59, 2.17, 23.07], [-3.58, 6.07, 23.18], [-4.48, 3.31, 23.98], [-0.92, 6.98, 24.05], [-0.1, 5.13, 24.3], [-10.2, 1.22, 24.31], [-2.62, 2.89, 24.75], [-2.72, 6.51, 24.71], [-1.75, 4.74, 24.99], [-3.25, 0.77, 25.13], [-4.15, 5.72, 25.63], [-8.7, 0.28, 6.95], [-9.57, 5.16, 7.64], [-5.93, 1.34, 7.6], [-4.93, 6.93, 7.92], [-5.01, 3.09, 8.07], [-7.76, 4.79, 8.49], [-7.57, 0.87, 8.23], [-6.78, 6.57, 8.53], [-8.26, 2.7, 8.6], [-9.19, 7.47, 9.44], [-6.12, 3.84, 9.55], [-6.95, 1.13, 10.3], [-8.52, 4.78, 10.36], [-7.65, 2.81, 10.59], [-7.65, 6.68, 10.61], [-5.1, 0.62, 11.03], [-5.1, 4.41, 11.04], [-9.35, 2.48, 11.31], [-5.81, 6.12, 11.33], [-6.65, 3.41, 12.07], [-8.67, 7.3, 12.25], [-9.55, 4.62, 12.95], [-5.99, 0.66, 12.99], [-5.11, 6.35, 13.26], [-5.11, 2.52, 13.32], [-7.67, 4.11, 13.69], [-7.67, 0.29, 13.75], [-6.79, 5.97, 14.02], [-8.35, 2.02, 14.07], [-9.23, 6.89, 14.76], [-6.11, 3.2, 15.01], [-6.99, 0.52, 15.71], [-8.55, 4.12, 15.75], [-7.67, 2.25, 16.02], [-7.67, 5.98, 16.08], [-5.11, 0.02, 16.46], [-5.11, 3.75, 16.51], [-9.35, 1.88, 16.79], [-5.79, 5.48, 16.83], [-6.67, 2.8, 17.52], [-8.67, 6.66, 17.78], [-9.55, 3.98, 18.47], [-5.99, 0.03, 18.51], [-5.11, 5.71, 18.79], [-5.11, 1.89, 18.85], [-7.67, 3.48, 19.22], [-7.67, 7.21, 19.28], [-6.79, 5.34, 19.55], [-8.35, 1.38, 19.59], [-9.23, 6.26, 20.27], [-6.12, 2.57, 20.52], [-6.99, 7.46, 21.21], [-8.55, 3.49, 21.28], [-7.68, 1.62, 21.53], [-7.67, 5.34, 21.58], [-5.14, 6.93, 21.93], [-5.12, 3.14, 22.01], [-9.36, 1.26, 22.27], [-5.79, 4.85, 22.3], [-6.65, 2.15, 23.02], [-8.7, 6.08, 23.2], [-9.62, 3.34, 24.01], [-6.02, 6.94, 24.02], [-5.22, 5.09, 24.31], [-5.05, 1.19, 24.22], [-7.73, 2.83, 24.64], [-7.79, 6.64, 24.7], [-6.86, 4.61, 24.94], [-8.24, 0.84, 24.92], [-9.26, 5.71, 25.64], [-7.11, 2.33, 37.87], [-6.08, 0.16, 37.14], [-6.4, 3.42, 35.65], [-7.14, 6.05, 35.62], [-6.32, 7.36, 33.57], [-7.19, 2.22, 33.47], [-7.19, 6.01, 31.63], [-6.33, 3.6, 31.5], [-6.26, 7.37, 29.63], [-7.21, 2.35, 29.44], [-6.11, 3.91, 27.87], [-3.79, 3.22, 27.47], [-3.7, 7.37, 37.87], [-2.67, 5.2, 37.14], [-2.99, 0.9, 35.65], [-3.73, 3.53, 35.62], [-2.91, 4.85, 33.57], [-3.78, 7.25, 33.47], [-3.78, 3.46, 31.6], [-2.91, 1.04, 31.47], [-2.97, 4.67, 29.45], [-3.61, 7.36, 29.33], [-2.95, 0.83, 27.13], [-0.41, 0.99, 27.23], [-0.29, 4.85, 37.87], [-9.49, 2.68, 37.14], [-9.81, 5.94, 35.65], [-0.32, 1.01, 35.62], [-9.73, 2.33, 33.57], [-0.37, 4.73, 33.47], [-0.37, 0.96, 31.59], [-9.74, 6.1, 31.47], [-9.89, 2.21, 29.42], [-0.3, 4.86, 29.37], [-9.61, 6.26, 27.52], [-7.07, 6.16, 27.58]], "largest_force_eV_per_A": 0.079}, "notes_on_the_results": {"warnings": ["MnTiO₃'s bare levels, and so the dipole, are those of its partly filled plane, and may be far from a real surface's. So may the line-up, where the crystals hardly bond."]}, "run_times": ["structure search with the learned potential PET-MAD and D3 (176 atoms): 251 s on 16 vCPUs (Intel Xeon).", "r²SCAN+rVV10 potentials and edges of a bulk crystal in our DFT code (10 atoms): 14 s on 16 vCPUs (AMD EPYC).", "HSE06 band edges of a bulk crystal in our DFT code (10 atoms): 20 s on 16 vCPUs (AMD EPYC).", "r²SCAN+rVV10 relaxation of a slab in our DFT code, 3 runs (36 to 176 atoms): 40 to 1,241 s each on 16 vCPUs (Intel Xeon).", "r²SCAN+rVV10 single point of a slab in our DFT code, 2 runs (140 to 176 atoms): 191 to 665 s each on 60 vCPUs (Intel Xeon).", "r²SCAN+rVV10 single point of a slab in our DFT code (36 atoms): 120 s on 16 vCPUs (Intel Xeon)."]}